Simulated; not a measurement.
{"formula": "InTa3S6", "space_group": "P6_3/mcm", "property": "orbital make-up of the electronic states", "method": {"name": "r²SCAN, with Löwdin's projections of the states", "program": "our DFT code", "known_error": "In our tests on 61 crystals, our DFT code and VASP agreed within 0.05 eV on a centre and 1 point on a share nine times in ten, but another choice of orbitals often changes a share by 10 to 60% of itself, and typically moves a centre by 0.1 eV, or by 0.3 for an early metal's d and 0.7 for a metal's p."}, "notes": ["Our DFT code projects the states on free atoms' orbitals, made orthogonal by Löwdin's method, and our own script averages over energy, so counts and shares are approximate.", "A shell's centre is the mean energy of the middle 80% of its filled states, over all its element's atoms, and its marks are the means around their 10% and 90% points. Its count includes its share of the bonds, so a formally empty shell has one too.", "Energies are from the Fermi level, and states are counted down to −17 eV. A shell may have gaps between its marks, so its centre is a mean and needn't be a level. Weight in a distant band can pull a mark far out, and the centre too.", "Densities of states are of both spins, and are converged to about 5%, except beside narrow peaks and in dips. Those at the Fermi level are averaged over about 0.1 eV, so beside a steep edge they take in its tail.", "The rest of the states lies in shells that aren't named, such as most elements' outer s, or in no orbital, as between the atoms. Most metals' empty p shells aren't projected on, so their neighbours' counts and shares take in part of that weight.", "These states are calculated without spin–orbit coupling, which would split In 5p and Ta 5d."], "values": {"filled_shells": {"In 5s": {"electrons_per_atom": 1.9, "centre_eV": -3.03, "lower_mark_eV": -6.2, "upper_mark_eV": -0.6}, "In 5p": {"electrons_per_atom": 0.9, "centre_eV": null, "lower_mark_eV": null, "upper_mark_eV": -1.4}, "Ta 5d": {"electrons_per_atom": 3.9, "centre_eV": null, "lower_mark_eV": null, "upper_mark_eV": -0.2}, "S 3p": {"electrons_per_atom": 4.5, "centre_eV": -3.58, "lower_mark_eV": -5.7, "upper_mark_eV": -1.8}}, "states_at_the_fermi_level_per_eV_per_atom": 0.42, "mean_states_per_eV_per_atom_in_ranges_from_the_fermi_level": {"−1.5 to 0 eV": 0.37, "−0.3 to 0 eV": 0.7, "0 to 0.3 eV": 0.33, "0 to 1.5 eV": 0.13}, "shares_at_the_fermi_level_percent": {"Ta 5d": 74, "S 3p": 18, "In 5s": 2, "In 5p": 1, "the rest": 5}, "states_at_the_fermi_level_per_eV_per_atom_of_its_element": {"In 5s": 0.069, "In 5p": 0.058, "Ta 5d": 1.05, "S 3p": 0.13}}, "structure": {"cell": {"a": 5.784, "c": 15.856}, "sites": [["In", "2b", 0, 0, 0], ["Ta", "2a", 0, 0, 0.25], ["Ta", "4c", "1/3", "2/3", 0.25], ["S", "12k", 0.3333, 0, 0.1522]], "relaxed_in": "r²SCAN", "starting_structure": "a guess, made by putting other elements into another crystal's structure, and relaxing or resizing it with learned potentials"}, "ground_state": {"method": "r²SCAN", "program": "our DFT code", "energy_above_hull_meV_per_atom": 0, "magnetic_order": "none"}, "notes_on_the_results": {"notes": ["Part of In 5p lies far down, among the s bands, which pull its lower mark down to −13.6 eV, and can pull its centre too, which comes out at −5.54 eV, so neither is given as a value.", "Part of Ta 5d lies far down, among the s bands, which pull its lower mark down to −9.6 eV, and can pull its centre too, which comes out at −3.20 eV, so neither is given as a value.", "Within 1.5 eV of the Fermi level the density of states, per eV and atom and averaged over about 0.1 eV, is highest (0.90) at −0.30 eV. It stays above half of that from −0.58 to −0.03 eV. Within 1.5 eV of the Fermi level it is lowest (0.001) at the upper end of that range."]}, "run_times": {"this_property": ["Our DFT code, r²SCAN single point with density of states (20 atoms, 147 k-points, 845-point k-mesh for the density of states): 26 s on 16 vCPUs (AMD EPYC)."]}}